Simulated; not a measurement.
{"property": "nucleation of a metal on a surface: a small cluster, flat against heaped", "metal": "Ir", "atoms": 5, "substrate": "bare TiN(100)", "series": ["Ir clusters on bare TiN(100), by the number of atoms", "Clusters of 5 atoms on bare TiN(100), by the metal", "Clusters of 5 Ir atoms, by the substrate"], "slab": "The slab was cut from the bulk crystal, with 4 atomic layers. The lowest 2 are held at the bulk's places. Its cell has 104 atoms. ", "method": "Plane-wave PAW DFT, with a dipole correction, a 3×3 k-mesh and 0.15 eV of Gaussian smearing, from which the energies are extrapolated to none. r²SCAN+rVV10 (cutoff 570 eV) chose the structures. RPBE (510 eV) and PBEsol (510 eV) relaxed those again wherever they give a value, with no wider search. All are on r²SCAN+rVV10's lattice. In the DFT code each final energy had a search for lower electronic states with collinear spins, which doesn't try every magnetic order. There is no spin–orbit, zero-point or thermal term, and no vibrations were calculated. The free atom is in each method's lowest state, which needn't be the real atom's.", "search": "The learned potentials PET-MAD-S v1.6.0 and PET-OMat-S v1.0.0 (with D3) and a third one relaxed 470 random, grown and altered starts, and any that split or came within 4.3 Å of its periodic image was dropped. r²SCAN+rVV10 at 450 eV on a 2×2 k-mesh shifted off Γ began to relax 21 of their low structures, and went on with 3, of which 2 had the full settings. A potential also chose some of the relaxations' steps, but every structure here ends on DFT's own forces (at most 0.06 eV/Å, or 0.08 in the other relaxed methods).", "definitions": "A cluster is heaped if an atom sits on top of others, or stands over 1.2 Å above one and clearly further from the slab, so an upright one counts. Any other is called flat, and can be tilted, puckered or even three-dimensional. Either may be a saddle. One under which a bond of the slab has parted counts apart, as reacted. Reactions, alloying and defects weren't searched for. But for their difference, the energies are of the lower of flat and heaped, and a positive binding is a gain.", "known_errors": "This method missed our own marks against measurements. In r²SCAN+rVV10, dimers' binding on metals had a median error of 47% (0.09 eV; always guessing the measured median gives 34%), too strong in 6 of 14, with the right sign in 10 of 11 changes over 0.1 eV. Lone atoms' binding, nearly all on metals, had a median error of 26% (0.53 eV; always guessing the measured median gives 15%), too strong in 21 of 26, with the right sign in 48 of 62 changes over 0.1 eV. Whether the flat cluster of six is the lower gave the observed wetting in 50 of 59 pairs, and wrongly said 'wets' in 9 and 'does not wet' in 0, while guessing that metals alone are wetted gets 50. No nitride, silica or passivated face was among these. A search of twice the effort from another seed, on 25 random pairs of this sort, ended over 0.1 eV lower for 8 of 129 structures and as much higher for 1 (by at most 1.2 eV, or 11% of that one's binding against free atoms). It found 6 forms that the first hadn't, and missed 3. With a denser mesh (and a metal one layer thicker) or a wider sheet, the binding per atom of 12 clusters of four against free atoms moved by at most 0.09 eV (2%). Heaped less flat moved by at most 0.11 eV (10% of its mean size), but for one case whose new search missed the lowest heap, by 2.0 eV.", "doubts": ["Some of these results are doubtful; see the notes after them."], "energies_eV": {"heaped less flat, for the whole cluster (positive if flat is lower)": {"r²SCAN+rVV10": -1.01, "RPBE": -0.97, "PBEsol": -1.28}, "binding per atom, against lone adatoms": {"r²SCAN+rVV10": 1.14, "RPBE": 1.04, "PBEsol": 1.27}, "binding of the last atom, against a lone adatom": {"r²SCAN+rVV10": 1.37, "RPBE": 1.15, "PBEsol": 1.71}, "energy per atom over the bulk metal": {"r²SCAN+rVV10": 1.77, "RPBE": 1.59, "PBEsol": 1.8}, "binding per atom, against free atoms": {"r²SCAN+rVV10": 5.81, "RPBE": 4.94, "PBEsol": 6.57}, "binding against two clusters, of 3 and 2 atoms": {"r²SCAN+rVV10": 2.29, "RPBE": 1.83, "PBEsol": 2.54}}, "agreement_on_the_sign": {"heaped less flat, for the whole cluster (positive if flat is lower)": "all 3 methods agree", "binding per atom, against lone adatoms": "all 3 methods agree"}, "structures_in_r²SCAN+rVV10": {"surface_cell_ang": [[10.77, 0.0], [0.0, 10.77]], "flat": {"shape": "planar", "raised_atoms": 0, "distances_between_neighbours_ang": [2.5, 2.53, 2.55, 2.56, 2.61, 2.66, 2.81], "each_atom's_nearest_in_the_slab_ang": ["N 2.01", "Ti 2.61, Ti 2.88, N 2.97", "N 1.97", "N 2.11, Ti 2.41", "Ti 2.66, Ti 2.75, N 2.90"], "heights_over_the_clean_slab's_highest_atom_but_H_ang": [1.8, 2.33, 1.75, 1.89, 2.35], "largest_move_of_a_slab_atom_but_H_ang": 0.31, "bader_charge_e": -1.79, "atoms'_Hirshfeld_moments_muB": [0.0, 0.3, 0.1, 0.1, 0.7], "moment_of_the_cell_muB": 0.9, "work_function_eV": 4.52, "binding_within_the_cluster_lifted_off_and_frozen_eV": 15.7, "binding_of_that_frozen_cluster_to_the_slab_eV": 12.32, "distance_to_its_periodic_image_ang": 5.7, "atoms_from_its_middle_ang": ["Ir 0.91 -2.60 -0.22", "Ir 0.77 -0.12 0.31", "Ir -1.50 -1.14 -0.27", "Ir 1.03 2.49 -0.14", "Ir -1.22 1.38 0.33"], "nearest_slab_atoms_ang": ["N -1.88 -1.67 -2.13", "N 0.63 -3.35 -2.07", "N 1.51 3.37 -1.99", "Ti 1.90 1.21 -1.99", "Ti 0.29 -1.12 -2.06", "Ti -2.27 0.50 -1.95", "Ti -0.65 2.86 -1.92", "Ti 2.76 -2.86 -2.01", "N -0.19 0.85 -2.33", "N 2.38 -0.78 -2.20", "N -2.72 2.54 -2.08", "Ti -1.48 -3.75 -2.07", "Ti -3.95 -2.04 -2.11", "Ti 1.07 -5.38 -2.08"]}, "heaped": {"shape": "three-dimensional", "raised_atoms": 1, "distances_between_neighbours_ang": [2.58, 2.59, 2.59, 2.59, 2.66, 2.66, 2.66, 2.66], "each_atom's_nearest_in_the_slab_ang": ["Ti 3.58", "N 1.96", "N 1.96", "N 1.96", "N 1.96"], "heights_over_the_clean_slab's_highest_atom_but_H_ang": [3.5, 1.73, 1.73, 1.73, 1.73], "largest_move_of_a_slab_atom_but_H_ang": 0.21, "bader_charge_e": -1.8, "atoms'_Hirshfeld_moments_muB": [0.0, 0.0, 0.0, 0.0, 0.0], "moment_of_the_cell_muB": 0.0, "work_function_eV": 4.15, "binding_within_the_cluster_lifted_off_and_frozen_eV": 16.35, "binding_of_that_frozen_cluster_to_the_slab_eV": 12.68, "distance_to_its_periodic_image_ang": 7.1, "atoms_from_its_middle_ang": ["Ir 0.00 0.00 1.42", "Ir -1.84 -0.38 -0.35", "Ir 1.84 0.38 -0.35", "Ir 0.38 -1.84 -0.35", "Ir -0.38 1.84 -0.35"], "nearest_slab_atoms_ang": ["N 2.12 0.43 -2.29", "N 0.43 -2.12 -2.29", "N -0.43 2.12 -2.29", "N -2.12 -0.43 -2.29", "Ti 0.00 0.00 -2.16", "Ti 2.53 -1.69 -2.06", "Ti -1.69 -2.53 -2.06", "Ti 1.69 2.53 -2.06", "Ti -2.53 1.69 -2.06", "Ti 0.83 -4.15 -2.13", "Ti 4.15 0.83 -2.13", "Ti -4.15 -0.83 -2.13", "Ti -0.83 4.15 -2.13"]}}, "lone_adatom": {"binding_against_the_free_atom_eV": {"r²SCAN+rVV10": 4.67, "RPBE": 3.9, "PBEsol": 5.3}, "in_r²SCAN+rVV10": {"each_atom's_nearest_in_the_slab_ang": ["N 1.95"], "heights_over_the_clean_slab's_highest_atom_but_H_ang": [1.71], "largest_move_of_a_slab_atom_but_H_ang": 0.24, "bader_charge_e": -0.75, "atoms'_Hirshfeld_moments_muB": [0.8], "moment_of_the_cell_muB": 1.1, "work_function_eV": 3.51}}, "free_atom's_unpaired_electrons": {"r²SCAN+rVV10": 3.0, "RPBE": 3.0, "PBEsol": 3.0}, "bulk_metal_cohesive_energy_eV": {"r²SCAN+rVV10": 7.58, "RPBE": 6.53, "PBEsol": 8.38}, "clean_slab_in_r²SCAN+rVV10": {"work_function_eV": 2.77}, "other_runs": "Those of the lone adatom, the clean slab and the other references are in this pair's record of two atoms, and each smaller cluster's in its own.", "notes_on_the_results": {"doubts": ["With 5 Ir a learned potential gave a lower structure that came too near its periodic image, such as an endless chain, so a larger cell may hold a lower and longer shape."]}, "run_times": ["relaxations with a learned potential, and not DFT, 5 runs (109 atoms): 1 to 23 s each on one shared H100.", "search for a cluster's structures on the learned potential PET-MAD-S v1.6.0 (109 atoms): 592 s on 8 vCPUs (AMD EPYC).", "search for a cluster's structures on the learned potential PET-OMat-S v1.0.0 (109 atoms): 509 s on 8 vCPUs (AMD EPYC).", "r²SCAN+rVV10 points of a first look at a cluster, in the DFT code, 10 runs (109 atoms): 171 to 734 s each on 16 vCPUs (AMD EPYC, Intel Xeon).", "r²SCAN+rVV10 points of a first look at a cluster (first steps chosen on PET-OMat-S v1.0.0, corrected to them), in the DFT code, 6 runs (109 atoms): 188 to 255 s each on 16 vCPUs (AMD EPYC).", "r²SCAN+rVV10 points of a first look at a cluster (first steps chosen on PET-MAD-S v1.6.0, corrected to them), in the DFT code, 5 runs (109 atoms): 217 to 936 s each on 16 vCPUs (AMD EPYC, Intel Xeon).", "r²SCAN+rVV10 points that relax a cluster (first steps chosen on PET-MAD-S v1.6.0, corrected to them), in the DFT code (109 atoms): 116 s on 16 vCPUs (AMD EPYC).", "r²SCAN+rVV10 points that relax a cluster, with the search for lower states (first steps chosen on PET-MAD-S v1.6.0, corrected to them), in the DFT code, 2 runs (109 atoms): 463 to 680 s each on 32 vCPUs (AMD EPYC).", "RPBE points that relax a cluster, with the search for lower states (first steps chosen on PET-MAD-S v1.6.0, corrected to them), in the DFT code, 2 runs (109 atoms): 308 to 378 s each on 32 vCPUs (AMD EPYC, Intel Xeon).", "PBEsol points that relax a cluster, with the search for lower states (first steps chosen on PET-MAD-S v1.6.0, corrected to them), in the DFT code, 2 runs (109 atoms): 257 to 541 s each on 32 vCPUs (AMD EPYC, Intel Xeon).", "r²SCAN+rVV10 single points of a cluster lifted off its slab, with the search for lower states, in the DFT code, 2 runs (5 atoms): 1,005 to 1,117 s each on 8 vCPUs (AMD EPYC, Intel Xeon)."]}